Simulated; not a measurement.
{"series": "Adsorption of the hydrogen halides on AlN(0001), with OH on three in four of the top Al atoms and H₂O on the rest", "what_changes": "the halogen", "about": "These values are gathered from the members' own records, and the series may have further members that aren't given here. A pair of members is compared in the methods that have both. The methods disagree on it if two put it in opposite orders, each by more than any stated margin, and it's otherwise too close to tell if one is within that margin. Signs are counted likewise. A percentage is null where the mean size is within the margin. Agreement between methods doesn't show that they're right.", "quantities": [{"quantity": "adsorption energy, in eV", "methods_and_checks": ["Plane-wave PAW DFT, with one adsorbate in a periodic slab's cell. A learned potential proposed the poses, r²SCAN+rVV10 relaxed the best, and the other functionals took its lowest structure, which they relaxed again on metals and left as it was elsewhere, so another form may be lower in them. Each value is for the lowest structure found in which the adsorbate stays whole, counted from the clean slab and the free adsorbate, and is negative for binding. A member that reacted in every start, or in effect in its lowest structure, is missing. Reactions weren't searched for and no barrier was calculated, so a member with no remark on a lower product may be only metastable too. Members can also differ in their cell, as each one's coverage shows, and unlike surfaces in their slab's thickness and in how fully they're ended."], "members": [{"member": "HF", "note": "1.0 per nm²; hydrogen-bonded; counted from a metastable form of the clean slab; the search also met a lower product of a reaction, at -0.97 eV in r²SCAN+rVV10; its class is unchecked against measurements", "r²SCAN+rVV10": -0.94, "rev-vdW-DF2": -0.89, "RPBE-D3": -0.7, "HSE06-D3": -0.89, "ωB97M-V": -0.78}, {"member": "HCl", "note": "1.0 per nm²; hydrogen-bonded; counted from a metastable form of the clean slab; the search also met a lower product of a reaction, at -0.96 eV in r²SCAN+rVV10; its class is unchecked against measurements", "r²SCAN+rVV10": -0.22, "rev-vdW-DF2": -0.19, "RPBE-D3": -0.19, "HSE06-D3": -0.21, "ωB97M-V": -0.17}, {"member": "HBr", "note": "1.0 per nm²; hydrogen-bonded; counted from a metastable form of the clean slab; the search also met a lower product of a reaction, at -1.13 eV in r²SCAN+rVV10; its class is unchecked against measurements", "r²SCAN+rVV10": -0.24, "rev-vdW-DF2": -0.21, "RPBE-D3": -0.21, "HSE06-D3": -0.25, "ωB97M-V": -0.19}], "agreement": {"margin": 0.05, "all methods": {"on_each_member's_sign": {"agree": 3, "disagree": 0}, "on_each_pair's_order": {"agree": 2, "disagree": 0, "too_close_to_tell": 1}}, "rev-vdW-DF2 against r²SCAN+rVV10": {"on_each_member's_sign": {"agree": 3, "disagree": 0}, "on_each_pair's_order": {"agree": 2, "disagree": 0, "too_close_to_tell": 1}, "mean_difference": 0.0367, "mean_absolute_difference_as_percent_of_the_mean_size": 7.9, "mean_absolute_difference_in_changes_between_members_as_percent_of_their_mean_size": 2.8}, "RPBE-D3 against r²SCAN+rVV10": {"on_each_member's_sign": {"agree": 3, "disagree": 0}, "on_each_pair's_order": {"agree": 2, "disagree": 0, "too_close_to_tell": 1}, "mean_difference": 0.1, "mean_absolute_difference_as_percent_of_the_mean_size": 21.4, "mean_absolute_difference_in_changes_between_members_as_percent_of_their_mean_size": 29.2}, "HSE06-D3 against r²SCAN+rVV10": {"on_each_member's_sign": {"agree": 3, "disagree": 0}, "on_each_pair's_order": {"agree": 2, "disagree": 0, "too_close_to_tell": 1}, "mean_difference": 0.0167, "mean_absolute_difference_as_percent_of_the_mean_size": 5.0, "mean_absolute_difference_in_changes_between_members_as_percent_of_their_mean_size": 8.3}, "ωB97M-V against r²SCAN+rVV10": {"on_each_member's_sign": {"agree": 3, "disagree": 0}, "on_each_pair's_order": {"agree": 2, "disagree": 0, "too_close_to_tell": 1}, "mean_difference": 0.0867, "mean_absolute_difference_as_percent_of_the_mean_size": 18.6, "mean_absolute_difference_in_changes_between_members_as_percent_of_their_mean_size": 15.3}}}]}